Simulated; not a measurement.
{"material": "Ce(001) on Si-ended V₃Si(111) (A15 structure)", "family": "metal films on silicides and a germanide", "design": {"metal": "Ce(001)", "substrate": "V3Si(111):Si"}, "method": "The DFT code. r²SCAN+rVV10 with PAW at 450 eV, with spin where the film is Fe, Co, Ni or Cr. A film of four planes (six for Ga, Sb and Bi) is strained to share a cell with the ceramic's slab, usually of up to 140 atoms. PET-MAD picks the best of 16 placings, and DFT relaxes the ceramic's upper half and the film's two nearest planes, with the rest of the film rigid. Each material's crystal and surface energy were calculated once beforehand, and aren't among a design's timed runs.", "check_against_measurements": {"summary": "No measurement of wetting was found for these crystals, so the values are unchecked. On insulating oxides and halides, the same method's changes were 0.73 J/m² off, against 0.84 for predicting none.", "properties": {}}, "no_result": "A structure did not settle.", "run_times": ["search of a film's placings with PET-MAD (136 atoms): 155 s on 16 vCPUs (AMD EPYC).", "r²SCAN+rVV10 relaxation of a slab, 9 runs (40 to 136 atoms): 2,499 to 8,261 s each on 16 vCPUs (AMD EPYC, Intel Xeon).", "r²SCAN+rVV10 relaxation of a slab (96 atoms): 83 s on 16 vCPUs (AMD EPYC)."]}